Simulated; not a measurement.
{"material": "amorphous Al₅₂Si₂₄Ta₂₄ oxide", "family": "silicate, aluminate and oxynitride glasses", "design": {"Al": 52, "Mg": 0, "Sr": 0, "La": 0, "Y": 0, "Sc": 0, "Ta": 24, "Ti": 0, "nitrogen": 0}, "nominal_atomic_percent": {"Al": 18.18, "Si": 8.39, "Ta": 8.39, "O": 65.03}, "method": "One small cell of this glass, which a learned potential quenched from the melt. r²SCAN in the DFT code relaxed the atoms without spin, in a cell whose volume the potential had set, and HSE06 was run on the result. A gap lies between a cell's highest filled and lowest empty levels at Γ, so tail and defect states count. The formation energy is from the elements' crystals and O₂ and N₂ molecules, with no correction. The quench is many orders of magnitude faster than any real melt's, and the glass has no hydrogen or pores, so a deposited film may be denser or lighter. This composition may crystallise or unmix when it is really melted.", "check_against_measurements": "None of these values has been checked against measurements.", "atoms_in_the_cell": {"Al": 15, "O": 54, "Si": 7, "Ta": 7}, "shows_crystalline_order": false, "formation_energy_ev_per_atom": -2.997, "r2scan_gap_ev": 3.963, "hse06_gap_ev": 5.112, "relaxation": {"converged": true, "steps": 8, "energy_change_ev": -0.144, "largest_force_left_ev_per_angstrom": 0.063}, "structure_from_the_learned_potential": {"cubic_cell_side_angstrom": 10.451, "positions_angstrom": {"Al": [[4.896, 6.525, 7.688], [9.365, 7.986, 9.679], [1.997, 9.928, 4.749], [4.003, 8.183, 4.954], [6.231, 7.702, 10.267], [6.12, 6.259, 4.715], [10.301, 4.662, 6.234], [8.443, 7.4, 3.525], [5.718, 8.513, 2.396], [8.076, 9.947, 1.399], [7.149, 2.634, 1.415], [10.032, 0.858, 0.169], [1.262, 6.803, 4.442], [0.247, 6.592, 1.96], [3.615, 4.202, 4.719]], "O": [[4.523, 5.552, 3.962], [6.804, 4.654, 5.224], [5.697, 10.267, 2.951], [0.071, 0.539, 8.895], [7.332, 2.789, 3.164], [8.362, 8.221, 8.131], [2.91, 2.109, 1.19], [5.484, 2.365, 0.999], [6.643, 9.062, 0.924], [0.469, 4.626, 1.953], [0.051, 2.602, 0.126], [0.148, 7.345, 8.35], [4.19, 8.034, 3.2], [8.804, 0.983, 4.786], [0.325, 7.275, 0.328], [7.987, 6.955, 5.278], [6.654, 7.38, 3.403], [2.788, 0.423, 3.268], [5.029, 7.151, 5.953], [2.276, 8.927, 8.885], [7.828, 6.871, 10.207], [2.607, 1.852, 8.277], [0.516, 10.139, 3.894], [5.323, 7.697, 8.848], [5.335, 7.035, 1.208], [8.808, 5.32, 7.052], [4.069, 2.65, 4.039], [6.147, 5.258, 7.684], [1.58, 0.047, 6.375], [1.895, 4.673, 4.282], [3.963, 9.95, 5.244], [1.086, 2.359, 3.104], [1.942, 6.651, 2.727], [2.922, 6.974, 0.434], [3.934, 3.594, 9.606], [3.592, 4.033, 6.493], [1.526, 4.801, 9.783], [2.251, 8.124, 5.042], [7.786, 3.045, 6.794], [7.294, 4.303, 0.885], [0.953, 3.874, 7.308], [8.544, 9.313, 3.103], [10.236, 7.25, 3.573], [0.374, 6.331, 5.924], [8.782, 6.297, 2.024], [8.288, 1.24, 1.055], [6.091, 1.38, 5.279], [3.136, 6.08, 8.164], [3.868, 4.498, 1.592], [9.942, 3.904, 4.612], [9.241, 9.509, 0.165], [9.444, 9.024, 5.656], [9.506, 5.015, 10.284], [0.913, 0.405, 1.248]], "Si": [[7.318, 4.623, 6.814], [0.328, 4.133, 0.237], [0.695, 3.848, 3.486], [4.104, 3.118, 0.71], [1.886, 1.286, 2.145], [9.468, 10.007, 4.345], [8.232, 5.551, 0.667]], "Ta": [[4.665, 0.861, 4.077], [9.234, 7.453, 6.705], [3.761, 6.317, 2.078], [7.603, 2.415, 4.94], [2.674, 3.851, 8.121], [1.712, 0.204, 8.183], [1.873, 7.065, 9.357]]}}, "structure_relaxed_by_dft": {"cubic_cell_side_angstrom": 10.451, "positions_angstrom": {"Al": [[4.921, 6.531, 7.707], [9.363, 7.938, 9.677], [1.99, 10.02, 4.742], [4.004, 8.231, 4.988], [6.219, 7.691, 10.276], [6.109, 6.243, 4.712], [10.354, 4.683, 6.184], [8.414, 7.395, 3.504], [5.696, 8.514, 2.401], [8.062, 9.954, 1.384], [7.135, 2.645, 1.419], [10.044, 0.84, 0.161], [1.203, 6.992, 4.442], [0.24, 6.566, 1.978], [3.628, 4.149, 4.724]], "O": [[4.51, 5.53, 3.957], [6.813, 4.644, 5.224], [5.688, 10.28, 2.936], [0.072, 0.493, 8.876], [7.353, 2.798, 3.164], [8.321, 8.155, 8.126], [2.893, 2.122, 1.195], [5.466, 2.34, 1.044], [6.633, 9.045, 0.941], [0.469, 4.613, 1.953], [0.073, 2.583, 0.119], [0.142, 7.352, 8.361], [4.184, 8.044, 3.235], [8.824, 0.987, 4.773], [0.331, 7.252, 0.337], [7.975, 6.983, 5.266], [6.636, 7.352, 3.378], [2.789, 0.452, 3.286], [5.024, 7.156, 5.956], [2.28, 8.913, 8.881], [7.817, 6.861, 10.242], [2.555, 1.875, 8.33], [0.494, 10.109, 3.886], [5.298, 7.712, 8.871], [5.297, 7.024, 1.221], [8.845, 5.347, 7.013], [4.148, 2.653, 3.999], [6.21, 5.305, 7.685], [1.554, 0.127, 6.367], [1.928, 4.476, 4.281], [3.988, 10.004, 5.283], [0.964, 2.289, 3.027], [1.931, 6.619, 2.807], [2.897, 6.967, 0.47], [3.952, 3.586, 9.608], [3.665, 4.008, 6.511], [1.528, 4.8, 9.781], [2.25, 8.23, 5.065], [7.822, 3.069, 6.791], [7.241, 4.316, 0.881], [1.006, 3.919, 7.271], [8.505, 9.322, 3.124], [10.207, 7.346, 3.533], [0.405, 6.362, 5.88], [8.782, 6.258, 2.043], [8.287, 1.238, 1.05], [6.149, 1.399, 5.268], [3.14, 6.06, 8.172], [3.848, 4.518, 1.558], [9.922, 3.908, 4.585], [9.227, 9.483, 0.158], [9.467, 9.042, 5.69], [9.484, 4.98, 10.284], [0.954, 0.347, 1.198]], "Si": [[7.353, 4.632, 6.805], [0.335, 4.119, 0.223], [0.698, 3.79, 3.472], [4.1, 3.107, 0.709], [1.871, 1.263, 2.121], [9.453, 9.996, 4.356], [8.222, 5.528, 0.676]], "Ta": [[4.703, 0.868, 4.091], [9.216, 7.446, 6.706], [3.755, 6.3, 2.111], [7.65, 2.436, 4.933], [2.699, 3.858, 8.118], [1.709, 0.215, 8.176], [1.884, 7.079, 9.376]]}}, "run_times": ["a learned potential's quench at 7 K/ps in LAMMPS, 4 melts to a run, 4 runs (398 to 400 atoms): 2,539 to 4,233 s each on 4 vCPUs (AMD EPYC, Intel Xeon).", "a learned potential's quench of 6 small cells in LAMMPS (83 atoms): 200 s on 4 vCPUs (AMD EPYC).", "r²SCAN relaxation, 6 runs (80 to 83 atoms): 29 to 64 s each on 16 vCPUs (AMD EPYC).", "r²SCAN single point, 6 runs (80 to 83 atoms): 6 to 12 s each on 16 vCPUs (AMD EPYC).", "HSE06 single point, 6 runs (80 to 83 atoms): 14 to 22 s each on 16 vCPUs (AMD EPYC)."]}